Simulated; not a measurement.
{"series": "Wet etching of TaO(OH)₂–OTaO(OH)₂ by F⁻", "what_changes": "the number of explicit waters", "about": "These values are gathered from the members' own records, and the series may have further members that aren't given here. A pair of members is compared in the methods that have both. The methods disagree on it if two put it in opposite orders, each by more than any stated margin, and it's otherwise too close to tell if one is within that margin. Signs are counted likewise. A percentage is null where the mean size is within the margin. Agreement between methods doesn't show that they're right.", "quantities": [{"quantity": "the free-energy barrier at 25 °C, in kJ/mol, as the largest rise from the separate reactants, their complex or an intermediate", "methods_and_checks": ["Each cluster is a free molecule, whose name gives the bond that breaks after a dash, or as atoms 1 and 2 of its SMILES, and one step's rate isn't a film's etch rate. The functionals' values are def2-TZVPD single points by PySCF 2.15.1, in SMD water unless another continuum is named, on B3LYP-D4's structures, which a learned potential proposed, and with B3LYP-D4's vibrations. Any CCSD(T) is Psi4 1.11's DLPNO, with MP2's correction to the basis limit and ωB97M-V's solvation. The separate reactants are the cluster alone, and the etchant with its waters, each at 1 mol/L but for water, which is pure. Every method's barrier is along the path whose top is the lowest found by ωB97M-V, though it may start from a minimum beside that path, and every method's highest free energy is on that same path, which needn't be the lowest by the other methods. These calculations missed their check against measurements. ωB97M-V's barriers are 13 kJ/mol (17%) off on average for molecules in water, and order 49 of 53 clearly different pairs rightly, but its differences are about as far off as the measured ones are large. Against films' etch rates it's 27 kJ/mol (30%) off for Si, Ge and their compounds, and 44 (54%) too low for metals' oxides. It orders only 24 of 35 clear pairs of films rightly, and wrongly makes nitride faster than silica in dilute HF, and Ge slower than Si in H₂O₂.", "A metal starts with at most four neighbours here, fewer than it has in many solids, and so may react far more easily than its film. Its levels include its uptake of water, which is taken to be fast, so they aren't like for like with a nonmetal's. It can take up only the case's own few waters, which it shares with any second metal, so it may still have too few.", {"for": ["no further water molecules", "1 further water molecule"], "about": "The continuum alone hydrates a small ion too weakly, so with few waters the separate reactants lie too high, by tens of kJ/mol where there are none, and the levels above them are too low. The barrier can still be much higher, with so little water to carry a proton or hydrate the group that leaves."}], "members": [{"member": "no further water molecules", "note": "Binding first.", "ωB97M-V": 82.9, "PBE0-D3(BJ)": 72.6, "r²SCAN-D4": 74.5, "LC-ωPBE-D3(BJ)": 83.0, "ωB97M-V in C-PCM": 104.1}, {"member": "1 further water molecule", "note": "Binding first.", "ωB97M-V": 46.9, "PBE0-D3(BJ)": 43.1, "r²SCAN-D4": 43.8, "LC-ωPBE-D3(BJ)": 48.1, "ωB97M-V in C-PCM": 64.5}, {"member": "2 further water molecules", "note": "Binding first. Its record lists a doubt.", "ωB97M-V": 43.3, "PBE0-D3(BJ)": 36.3, "r²SCAN-D4": 39.1, "LC-ωPBE-D3(BJ)": 40.7, "ωB97M-V in C-PCM": 56.2}, {"member": "3 further water molecules", "note": "Binding first.", "ωB97M-V": 61.8, "PBE0-D3(BJ)": 56.5, "r²SCAN-D4": 59.6, "LC-ωPBE-D3(BJ)": 64.3, "ωB97M-V in C-PCM": 75.2}, {"member": "4 further water molecules", "note": "Binding first.", "ωB97M-V": 58.7, "PBE0-D3(BJ)": 53.5, "r²SCAN-D4": 55.4, "LC-ωPBE-D3(BJ)": 58.9, "ωB97M-V in C-PCM": 71.4}, {"member": "6 further water molecules", "note": "Binding first.", "ωB97M-V": 56.0, "PBE0-D3(BJ)": 44.6, "r²SCAN-D4": 51.1, "LC-ωPBE-D3(BJ)": 56.0, "ωB97M-V in C-PCM": 67.3}], "agreement": {"margin": 4.0, "all methods": {"on_each_member's_sign": {"agree": 6, "disagree": 0}, "on_each_pair's_order": {"agree": 11, "disagree": 0, "too_close_to_tell": 4}}, "PBE0-D3(BJ) against ωB97M-V": {"on_each_member's_sign": {"agree": 6, "disagree": 0}, "on_each_pair's_order": {"agree": 11, "disagree": 0, "too_close_to_tell": 4}, "mean_difference": -7.17, "mean_absolute_difference_as_percent_of_the_mean_size": 12.3, "mean_absolute_difference_in_changes_between_members_as_percent_of_their_mean_size": 22.4}, "r²SCAN-D4 against ωB97M-V": {"on_each_member's_sign": {"agree": 6, "disagree": 0}, "on_each_pair's_order": {"agree": 12, "disagree": 0, "too_close_to_tell": 3}, "mean_difference": -4.35, "mean_absolute_difference_as_percent_of_the_mean_size": 7.5, "mean_absolute_difference_in_changes_between_members_as_percent_of_their_mean_size": 15.2}, "LC-ωPBE-D3(BJ) against ωB97M-V": {"on_each_member's_sign": {"agree": 6, "disagree": 0}, "on_each_pair's_order": {"agree": 12, "disagree": 0, "too_close_to_tell": 3}, "mean_difference": 0.233, "mean_absolute_difference_as_percent_of_the_mean_size": 1.9, "mean_absolute_difference_in_changes_between_members_as_percent_of_their_mean_size": 11.9}, "ωB97M-V in C-PCM against ωB97M-V": {"on_each_member's_sign": {"agree": 6, "disagree": 0}, "on_each_pair's_order": {"agree": 11, "disagree": 0, "too_close_to_tell": 4}, "mean_difference": 14.8, "mean_absolute_difference_as_percent_of_the_mean_size": 25.5, "mean_absolute_difference_in_changes_between_members_as_percent_of_their_mean_size": 26.4}}}, {"quantity": "the path's highest free energy above the separate reactants at 25 °C, in kJ/mol", "methods_and_checks": ["Each cluster is a free molecule, whose name gives the bond that breaks after a dash, or as atoms 1 and 2 of its SMILES, and one step's rate isn't a film's etch rate. The functionals' values are def2-TZVPD single points by PySCF 2.15.1, in SMD water unless another continuum is named, on B3LYP-D4's structures, which a learned potential proposed, and with B3LYP-D4's vibrations. Any CCSD(T) is Psi4 1.11's DLPNO, with MP2's correction to the basis limit and ωB97M-V's solvation. The separate reactants are the cluster alone, and the etchant with its waters, each at 1 mol/L but for water, which is pure. Every method's barrier is along the path whose top is the lowest found by ωB97M-V, though it may start from a minimum beside that path, and every method's highest free energy is on that same path, which needn't be the lowest by the other methods. These calculations missed their check against measurements. ωB97M-V's barriers are 13 kJ/mol (17%) off on average for molecules in water, and order 49 of 53 clearly different pairs rightly, but its differences are about as far off as the measured ones are large. Against films' etch rates it's 27 kJ/mol (30%) off for Si, Ge and their compounds, and 44 (54%) too low for metals' oxides. It orders only 24 of 35 clear pairs of films rightly, and wrongly makes nitride faster than silica in dilute HF, and Ge slower than Si in H₂O₂.", "A metal starts with at most four neighbours here, fewer than it has in many solids, and so may react far more easily than its film. Its levels include its uptake of water, which is taken to be fast, so they aren't like for like with a nonmetal's. It can take up only the case's own few waters, which it shares with any second metal, so it may still have too few.", {"for": ["no further water molecules", "1 further water molecule"], "about": "The continuum alone hydrates a small ion too weakly, so with few waters the separate reactants lie too high, by tens of kJ/mol where there are none, and the levels above them are too low. The barrier can still be much higher, with so little water to carry a proton or hydrate the group that leaves."}], "members": [{"member": "no further water molecules", "ωB97M-V": -37.1, "PBE0-D3(BJ)": -42.1, "r²SCAN-D4": -54.1, "LC-ωPBE-D3(BJ)": -30.7, "ωB97M-V in C-PCM": -34.4}, {"member": "1 further water molecule", "ωB97M-V": -42.0, "PBE0-D3(BJ)": -39.9, "r²SCAN-D4": -52.1, "LC-ωPBE-D3(BJ)": -39.4, "ωB97M-V in C-PCM": -61.9}, {"member": "2 further water molecules", "ωB97M-V": -41.2, "PBE0-D3(BJ)": -27.1, "r²SCAN-D4": -46.7, "LC-ωPBE-D3(BJ)": -34.0, "ωB97M-V in C-PCM": -77.0}, {"member": "3 further water molecules", "ωB97M-V": -54.4, "PBE0-D3(BJ)": -31.5, "r²SCAN-D4": -54.7, "LC-ωPBE-D3(BJ)": -47.2, "ωB97M-V in C-PCM": -99.9}, {"member": "4 further water molecules", "ωB97M-V": -47.3, "PBE0-D3(BJ)": -31.8, "r²SCAN-D4": -55.1, "LC-ωPBE-D3(BJ)": -43.0, "ωB97M-V in C-PCM": -101.8}, {"member": "6 further water molecules", "ωB97M-V": -64.4, "PBE0-D3(BJ)": -49.3, "r²SCAN-D4": -69.2, "LC-ωPBE-D3(BJ)": -62.6, "ωB97M-V in C-PCM": -121.7}], "agreement": {"margin": 4.0, "all methods": {"on_each_member's_sign": {"agree": 6, "disagree": 0}, "on_each_pair's_order": {"agree": 7, "disagree": 6, "too_close_to_tell": 2}}, "PBE0-D3(BJ) against ωB97M-V": {"on_each_member's_sign": {"agree": 6, "disagree": 0}, "on_each_pair's_order": {"agree": 7, "disagree": 5, "too_close_to_tell": 3}, "mean_difference": 10.8, "mean_absolute_difference_as_percent_of_the_mean_size": 26.1, "mean_absolute_difference_in_changes_between_members_as_percent_of_their_mean_size": 99.6}, "r²SCAN-D4 against ωB97M-V": {"on_each_member's_sign": {"agree": 6, "disagree": 0}, "on_each_pair's_order": {"agree": 7, "disagree": 1, "too_close_to_tell": 7}, "mean_difference": -7.58, "mean_absolute_difference_as_percent_of_the_mean_size": 15.9, "mean_absolute_difference_in_changes_between_members_as_percent_of_their_mean_size": 56.1}, "LC-ωPBE-D3(BJ) against ωB97M-V": {"on_each_member's_sign": {"agree": 6, "disagree": 0}, "on_each_pair's_order": {"agree": 12, "disagree": 0, "too_close_to_tell": 3}, "mean_difference": 4.92, "mean_absolute_difference_as_percent_of_the_mean_size": 10.3, "mean_absolute_difference_in_changes_between_members_as_percent_of_their_mean_size": 23.6}, "ωB97M-V in C-PCM against ωB97M-V": {"on_each_member's_sign": {"agree": 6, "disagree": 0}, "on_each_pair's_order": {"agree": 13, "disagree": 0, "too_close_to_tell": 2}, "mean_difference": -35.1, "mean_absolute_difference_as_percent_of_the_mean_size": 75.3, "mean_absolute_difference_in_changes_between_members_as_percent_of_their_mean_size": 227.9}}}]}